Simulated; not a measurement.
{"subject": "Diffusion of B along the Σ3 (112)[1-10] symmetric tilt boundary of Rh (fcc)", "series": ["Solutes and the host's own atoms diffusing along the Σ3 (112)[1-10] symmetric tilt boundary of Rh (fcc), in which the moving element changes", "Diffusion of B along grain boundaries of Rh (fcc), in which the boundary changes", "Diffusion of B along the Σ3 (112)[1-10] symmetric tilt boundary of metals, in which the host changes"], "method": "Plane-wave PAW r²SCAN, at a cutoff of 450 eV, with no spin–orbit coupling, zero-point energy, tunnelling or entropy. The periodic cell has 128 sites and one defect, 8.5 Å from its images. Its size is fixed, as are the atoms at its second boundary, 12.6 Å away. The perfect crystal's cell has 108 sites, and meshes that are about as dense. A learned potential proposed the defect's forms and the hops between them, some of several atoms at once, within about 4.5 Å of the boundary. An optimiser of ours then relaxed on r²SCAN's forces the forms that might be lowest, and the forms and saddles of the lowest routes, aiming at 0.03 eV/Å, on 5 k-points and with a Gaussian smearing of 0.25 eV. Those runs had no spin. Hops in which atoms pass from site to site in a ring round the cell were left out. Each relaxed hop was traced from end to end, in steps that move no atom by more than about 1 Å, so a short one may have no points but its ends and its top. No frequencies were calculated. Each energy is a single point on 33 k-points, with a search for lower electronic states, extrapolated from a smearing of 0.15 eV. There the program solves a few k-points and interpolates to the rest, and the search's trials take a coarser mesh. The other methods are such single points on r²SCAN's deciding structures, on 33 k-points, scaled to their own volume of Rh: PBEsol (360 eV, lengths × 0.9943) and RPBE (360 eV, lengths × 1.0142). Lengths, charges and moments are r²SCAN's. A route is a chain of hops that carries B on without end, at least partly along the named direction, and its migration barrier is its highest point over that defect's lowest form. Each activation energy counts from the lowest state in its own cell, so where the boundary binds the mover it can have a higher one than the crystal and still carry more. An activation energy adds the cost of forming that defect from the lowest state of B in the same cell, with the host's atoms taken from or given to the perfect crystal. B was made to travel only as an interstitial.", "known_errors": "In random cases without a gap, a second search, twice as hard and on another potential, changed the easiest direction's value by 0.03 eV on average (2% of the mean value), and by over 0.1 eV in 4 of 32, and the other direction's by 0.02 eV on average (1% of the mean value), and by over 0.1 eV in 3 of 32. In tests, mostly of metals' grain boundaries, a new search in a cell of about twice the area changed the easiest direction's value by 0.15 eV on average (8% of the mean value), and by over 0.1 eV in 7 of 12, and the other direction's by 0.13 eV on average (6% of the mean value), and by over 0.1 eV in 3 of 11. One ordered boundary or interface at 0 K isn't a real one, which is more disordered and has many routes.", "lab_check": "This sort missed its lab check, of activation energies in metals. Differences between guests in one metal were off by 0.41 eV, or 148% of their measured size. Differences between metals' self-diffusion were off by 0.50 eV, or 54% of their measured size. Most guests' measurements are of the triple product, which includes segregation, and were compared with the route's top over the guest in the perfect crystal. The median of three of our higher-energy boundaries stood for a polycrystal. Each was taken in its easiest direction, though a real polycrystal needs the harder ones too.", "clean_boundary": {"method": "r²SCAN", "crystal": "fcc", "sigma": 3, "disorientation_deg": 60.0, "energy_J_m2": 0.969, "excess_volume_A": 0.21, "work_of_separation_J_m2": 4.25, "roomiest_hole_radius_A": 2.03, "roomiest_hole_radius_in_the_bulk_A": 1.9, "repeat_in_coincidence_cells": 1, "found_by": "A search of 2,551 trials on interatomic potentials, ranked by the learned PET-MAD, varied the grains' slide, the boundary's number of atoms and its repeat, at the crystal's composition. r²SCAN relaxed the lowest candidates, and this is the lowest of those that ended soundly, or the simplest that ties with it."}, "in_the_perfect_crystal": [{"defect": "B on a site", "searched": {"PET-MAD": {"starts": 5, "forms": 1}, "r²SCAN": {"forms": 1}}, "forms": [{"form": "A", "B": {"neighbours_A": {"Rh": [2.03, 2.03, 2.03, 2.03]}, "next_atom_beyond_those_A": 2.49, "Voronoi_volume_A3": 12.1, "from_the_nearest_Rh_site_A": 1.3, "Bader_charge_e": 0.33}, "over_the_lowest_form_eV": {"r²SCAN": 0.0}}], "lowest_form_over_the_lowest_state_of_B_here_eV": {"r²SCAN": 1.23, "PBEsol": 1.35, "RPBE": 1.25}}, {"defect": "B as an interstitial", "searched": {"PET-MAD": {"starts": 23, "forms": 2, "paths": 8}, "r²SCAN": {"forms": 2, "paths": 1, "further_tops_looked_at": 4}}, "forms": [{"form": "A", "B": {"neighbours_A": {"Rh": [2.03, 2.03, 2.03, 2.03, 2.03, 2.03]}, "next_atom_beyond_those_A": 3.32, "Voronoi_volume_A3": 8.3, "Bader_charge_e": 0.31}, "over_the_lowest_form_eV": {"r²SCAN": 0.0}}], "lowest_form_over_the_lowest_state_of_B_here_eV": {"r²SCAN": 0.0, "PBEsol": 0.0, "RPBE": 0.0}, "main_hops": [{"hop": 1, "between_forms": ["A", "A"], "atoms_that_move_A": [["B", 2.69]], "B_at_the_top": {"neighbours_A": {"Rh": [1.88, 1.88, 1.88, 1.98]}, "next_atom_beyond_those_A": 2.97, "Voronoi_volume_A3": 10.0, "Bader_charge_e": 0.87}, "top_over_its_two_ends_eV": {"r²SCAN": [2.17, 2.17]}, "top_over_the_lowest_form_eV": {"r²SCAN": 2.17}}], "lowest_route_in_any_direction": {"hops_in_a_repeat": 1, "repeat_A": 2.69, "highest_hop": 1, "migration_barrier_eV": {"r²SCAN": 2.17, "PBEsol": 2.31, "RPBE": 2.04}}}], "at_the_boundary": [{"defect": "B on a site", "searched": {"PET-MAD": {"starts": 22, "forms": 7}, "r²SCAN": {"forms": 2}}, "forms": [{"form": "A", "B": {"height_A": 0.33, "neighbours_A": {"Rh": [2.15, 2.15, 2.15, 2.15, 2.19, 2.2]}, "next_atom_beyond_those_A": 2.88, "Voronoi_volume_A3": 11.4, "from_the_nearest_Rh_site_A": 1.79, "Bader_charge_e": 0.19}, "over_the_lowest_form_eV": {"r²SCAN": 0.0}}], "lowest_form_over_the_lowest_state_of_B_here_eV": {"r²SCAN": 1.23, "PBEsol": 1.4, "RPBE": 1.2}}, {"defect": "B as an interstitial", "searched": {"PET-MAD": {"starts": 64, "forms": 8, "paths": 83}, "r²SCAN": {"forms": 3, "paths": 4, "further_tops_looked_at": 6}}, "forms": [{"form": "A", "B": {"height_A": 0.47, "neighbours_A": {"Rh": [2.07, 2.1, 2.1, 2.22, 2.22, 2.31, 2.31]}, "next_atom_beyond_those_A": 2.76, "Voronoi_volume_A3": 9.4, "Bader_charge_e": 0.2}, "over_the_lowest_form_eV": {"r²SCAN": 0.0}}, {"form": "B", "B": {"height_A": 2.8, "neighbours_A": {"Rh": [2.01, 2.03, 2.03, 2.04, 2.07, 2.07]}, "next_atom_beyond_those_A": 3.2, "Voronoi_volume_A3": 8.5, "Bader_charge_e": 0.33}, "over_the_lowest_form_eV": {"r²SCAN": 0.8}}, {"form": "C", "B": {"height_A": 2.14, "neighbours_A": {"Rh": [2.0, 2.0, 2.01, 2.02, 2.03, 2.03]}, "next_atom_beyond_those_A": 3.22, "Voronoi_volume_A3": 8.2, "Bader_charge_e": 0.3}, "over_the_lowest_form_eV": {"r²SCAN": 1.51}}], "lowest_form_over_the_lowest_state_of_B_here_eV": {"r²SCAN": 0.0, "PBEsol": 0.0, "RPBE": 0.0}, "main_hops": [{"hop": 1, "between_forms": ["A", "A"], "atoms_that_move_A": [["B", 2.69]], "B_at_the_top": {"height_A": 0.24, "neighbours_A": {"Rh": [1.96, 1.98, 2.02, 2.13, 2.14]}, "next_atom_beyond_those_A": 3.17, "Voronoi_volume_A3": 10.7, "Bader_charge_e": 0.39}, "top_over_its_two_ends_eV": {"r²SCAN": [1.05, 1.05]}, "top_over_the_lowest_form_eV": {"r²SCAN": 1.05}}, {"hop": 2, "between_forms": ["A", "B"], "atoms_that_move_A": [["B", 2.7]], "B_at_the_top": {"height_A": 1.34, "neighbours_A": {"Rh": [1.94, 2.01, 2.01, 2.32, 2.32]}, "next_atom_beyond_those_A": 2.78, "Voronoi_volume_A3": 10.5, "Bader_charge_e": 0.42}, "top_over_its_two_ends_eV": {"r²SCAN": [2.26, 1.46]}, "top_over_the_lowest_form_eV": {"r²SCAN": 2.26}}, {"hop": 3, "between_forms": ["A", "C"], "atoms_that_move_A": [["B", 2.96]], "B_at_the_top": {"height_A": 1.04, "neighbours_A": {"Rh": [1.87, 1.93, 1.93]}, "next_atom_beyond_those_A": 2.5, "Voronoi_volume_A3": 10.6, "Bader_charge_e": 0.76}, "top_over_its_two_ends_eV": {"r²SCAN": [2.53, 1.02]}, "top_over_the_lowest_form_eV": {"r²SCAN": 2.53}}, {"hop": 4, "between_forms": ["B", "C"], "atoms_that_move_A": [["B", 2.78]], "B_at_the_top": {"height_A": 2.13, "neighbours_A": {"Rh": [1.9, 1.94, 2.05]}, "next_atom_beyond_those_A": 2.29, "Voronoi_volume_A3": 10.1, "Bader_charge_e": 0.52}, "top_over_its_two_ends_eV": {"r²SCAN": [1.91, 1.2]}, "top_over_the_lowest_form_eV": {"r²SCAN": 2.71}}], "lowest_route_along_[1-10]": {"hops_in_a_repeat": 1, "repeat_A": {"[1-10]": 2.69, "[11-1]": 0.0}, "highest_hop": 1, "migration_barrier_eV": {"r²SCAN": 1.05, "PBEsol": 1.18, "RPBE": 0.99}}, "lowest_route_along_[11-1]": {"hops_in_a_repeat": 6, "repeat_A": {"[1-10]": 5.38, "[11-1]": 6.58}, "highest_hop": 4, "migration_barrier_eV": {"r²SCAN": 2.71, "PBEsol": 2.89, "RPBE": 2.49}}}], "result": {"in the perfect crystal": {"carried_in_r²SCAN_by": "B as an interstitial", "activation_energy_eV": {"r²SCAN": 2.17, "PBEsol": 2.31, "RPBE": 2.04}}, "along [1-10]": {"carried_in_r²SCAN_by": "B as an interstitial", "activation_energy_eV": {"r²SCAN": 1.05, "PBEsol": 1.18, "RPBE": 0.99}}, "along [11-1]": {"carried_in_r²SCAN_by": "B as an interstitial", "activation_energy_eV": {"r²SCAN": 2.71, "PBEsol": 2.89, "RPBE": 2.49}}, "segregation_energy_eV_negative_if_bound": {"r²SCAN": -1.08, "PBEsol": -1.25, "RPBE": -0.95}, "easiest_top_over_the_lowest_state_in_the_perfect_crystal_eV": {"r²SCAN": -0.03, "PBEsol": -0.07, "RPBE": 0.04}, "easiest_direction_less_the_perfect_crystal_eV": {"r²SCAN": -1.11, "PBEsol": -1.13, "RPBE": -1.05}, "agreement": "The methods agree on the sign. In r²SCAN, PBEsol and RPBE the activation energy is lower along the boundary. They span 0.08 eV, or 7% of the largest.", "with_the_segregation_energy_counted": {"about": "That difference plus the segregation energy is the change in the activation energy of the flux of B, while it's dilute and in equilibrium with the perfect crystal. A strongly bound one soon fills its sites, and then gains less.", "easiest_direction_less_the_perfect_crystal_eV": {"r²SCAN": -2.19, "PBEsol": -2.38, "RPBE": -2.0}, "agreement": "The methods agree on the sign. In r²SCAN, PBEsol and RPBE that flux has a lower activation energy along the boundary. They span 0.38 eV, or 16% of the largest."}, "log10_rates": {"about": "The common logarithm of (kT/h) exp(−E/kT), per second, with that activation energy as E. The prefactor is assumed, and entropies and correlation are left out, so it may be off by a few powers of ten.", "at_100_C": {"easiest direction": {"r²SCAN": -1.3, "PBEsol": -3.0, "RPBE": -0.5, "spread": 2.5}, "perfect crystal": {"r²SCAN": -16.4, "PBEsol": -18.3, "RPBE": -14.7, "spread": 3.6}}, "at_400_C": {"easiest direction": {"r²SCAN": 5.3, "PBEsol": 4.3, "RPBE": 5.7, "spread": 1.4}, "perfect crystal": {"r²SCAN": -3.1, "PBEsol": -4.1, "RPBE": -2.1, "spread": 2.0}}}}, "structures": {"of": "B as an interstitial, at the boundary, relaxed in r²SCAN", "cell_A": [[5.3749, 6.5829, 0.0], [-5.3749, 6.5829, 0.0], [0.0, 0.0, 25.2378]], "boundary_at_z_A": 12.62, "symbols": "Rh Rh Rh Rh Rh Rh Rh Rh Rh Rh Rh Rh Rh Rh Rh Rh Rh Rh Rh Rh Rh Rh Rh Rh Rh Rh Rh Rh Rh Rh Rh Rh Rh Rh Rh Rh Rh Rh Rh Rh Rh Rh Rh Rh Rh Rh Rh Rh Rh Rh Rh Rh Rh Rh Rh Rh Rh Rh Rh Rh Rh Rh Rh Rh Rh Rh Rh Rh Rh Rh Rh Rh Rh Rh Rh Rh Rh Rh Rh Rh Rh Rh Rh Rh Rh Rh Rh Rh Rh Rh Rh Rh Rh Rh Rh Rh Rh Rh Rh Rh Rh Rh Rh Rh Rh Rh Rh Rh Rh Rh Rh Rh Rh Rh Rh Rh Rh Rh Rh Rh Rh Rh Rh Rh Rh Rh Rh Rh B", "lowest_form_A": [[-2.02, 8.16, 0.53], [-0.67, 12.62, 1.35], [-2.02, 10.4, 1.97], [-2.02, 7.1, 23.27], [-0.67, 9.33, 23.89], [-2.02, 11.45, 24.7], [0.67, 1.58, 0.53], [2.02, 6.04, 1.35], [0.67, 3.81, 1.97], [0.67, 0.52, 23.27], [2.02, 2.74, 23.89], [0.67, 4.87, 24.7], [0.67, 8.16, 0.53], [2.02, 12.62, 1.35], [0.67, 10.4, 1.97], [0.67, 7.1, 23.27], [2.02, 9.33, 23.89], [0.67, 11.45, 24.7], [3.36, 8.16, 0.53], [4.7, 12.62, 1.35], [3.36, 10.4, 1.97], [3.36, 7.1, 23.27], [4.7, 9.33, 23.89], [3.36, 11.45, 24.7], [-0.67, 8.23, 2.81], [-2.02, 12.61, 3.64], [-0.67, 10.42, 4.32], [-2.02, 8.23, 5.14], [-0.67, 12.63, 5.94], [-2.02, 10.42, 6.65], [-0.68, 8.23, 7.46], [-2.02, 12.63, 8.27], [-0.68, 10.44, 8.96], [-2.02, 8.24, 9.8], [-0.68, 12.65, 10.63], [-2.02, 10.43, 11.26], [-0.67, 8.3, 12.08], [-0.67, 11.57, 13.16], [-2.02, 7.13, 13.96], [-0.67, 9.34, 14.61], [-2.02, 11.51, 15.44], [-0.67, 7.14, 16.27], [-2.02, 9.33, 16.97], [-0.68, 11.51, 17.78], [-2.02, 7.12, 18.58], [-0.68, 9.32, 19.31], [-2.02, 11.52, 20.1], [-0.67, 7.12, 20.91], [-2.02, 9.31, 21.6], [-0.67, 11.52, 22.43], [2.02, 1.64, 2.81], [0.67, 6.02, 3.64], [2.02, 3.84, 4.32], [0.67, 1.65, 5.14], [2.01, 6.04, 5.94], [0.68, 3.84, 6.64], [2.02, 1.65, 7.46], [0.67, 6.05, 8.27], [2.02, 3.86, 8.96], [0.67, 1.66, 9.79], [2.02, 6.07, 10.64], [0.69, 3.85, 11.24], [2.01, 1.72, 12.08], [2.01, 4.99, 13.16], [0.69, 0.53, 13.98], [2.01, 2.76, 14.61], [0.68, 4.93, 15.46], [2.02, 0.56, 16.27], [0.68, 2.75, 17.0], [2.02, 4.93, 17.78], [0.67, 0.54, 18.58], [2.02, 2.74, 19.31], [0.67, 4.93, 20.1], [2.02, 0.54, 20.91], [0.67, 2.73, 21.6], [2.02, 4.94, 22.43], [2.02, 8.23, 2.81], [0.67, 12.61, 3.64], [2.01, 10.42, 4.33], [0.67, 8.23, 5.14], [2.01, 12.62, 5.95], [0.66, 10.42, 6.64], [2.01, 8.23, 7.45], [0.67, 12.63, 8.27], [2.0, 10.43, 8.94], [0.67, 8.24, 9.79], [2.0, 12.66, 10.64], [0.65, 10.43, 11.24], [1.99, 8.28, 12.09], [2.0, 11.58, 13.14], [0.66, 7.11, 13.98], [1.98, 9.32, 14.63], [0.66, 11.51, 15.45], [2.01, 7.14, 16.27], [0.66, 9.33, 17.0], [2.01, 11.52, 17.78], [0.67, 7.12, 18.58], [2.01, 9.33, 19.3], [0.67, 11.52, 20.1], [2.02, 7.12, 20.91], [0.67, 9.31, 21.6], [2.02, 11.52, 22.43], [4.7, 8.23, 2.81], [3.36, 12.61, 3.64], [4.7, 10.42, 4.33], [3.36, 8.23, 5.14], [4.7, 12.63, 5.95], [3.36, 10.42, 6.65], [4.7, 8.23, 7.45], [3.36, 12.63, 8.27], [4.72, 10.44, 8.94], [3.36, 8.23, 9.76], [4.71, 12.66, 10.64], [3.36, 10.49, 11.17], [4.73, 8.28, 12.09], [4.71, 11.58, 13.14], [3.36, 7.1, 13.97], [4.73, 9.32, 14.63], [3.36, 11.53, 15.46], [4.7, 7.14, 16.27], [3.36, 9.33, 16.99], [4.7, 11.52, 17.78], [3.36, 7.12, 18.58], [4.7, 9.33, 19.3], [3.36, 11.52, 20.1], [4.7, 7.12, 20.91], [3.36, 9.31, 21.6], [4.7, 11.52, 22.43], [3.36, 9.71, 13.09]], "top_of_the_easiest_route_A": [[-2.02, 8.16, 0.53], [-0.67, 12.62, 1.35], [-2.02, 10.4, 1.97], [-2.02, 7.1, 23.27], [-0.67, 9.33, 23.89], [-2.02, 11.45, 24.7], [0.67, 1.58, 0.53], [2.02, 6.04, 1.35], [0.67, 3.81, 1.97], [0.67, 0.52, 23.27], [2.02, 2.74, 23.89], [0.67, 4.87, 24.7], [0.67, 8.16, 0.53], [2.02, 12.62, 1.35], [0.67, 10.4, 1.97], [0.67, 7.1, 23.27], [2.02, 9.33, 23.89], [0.67, 11.45, 24.7], [3.36, 8.16, 0.53], [4.7, 12.62, 1.35], [3.36, 10.4, 1.97], [3.36, 7.1, 23.27], [4.7, 9.33, 23.89], [3.36, 11.45, 24.7], [-0.67, 8.22, 2.81], [-2.02, 12.59, 3.63], [-0.67, 10.4, 4.33], [-2.02, 8.21, 5.14], [-0.67, 12.6, 5.93], [-2.01, 10.4, 6.65], [-0.67, 8.2, 7.45], [-2.02, 12.59, 8.25], [-0.67, 10.39, 8.96], [-2.02, 8.21, 9.79], [-0.67, 12.55, 10.56], [-2.02, 10.39, 11.29], [-0.67, 8.25, 12.08], [-0.67, 11.63, 13.14], [-2.05, 7.22, 14.05], [-0.67, 9.41, 14.6], [-2.02, 11.55, 15.45], [-0.67, 7.18, 16.3], [-2.02, 9.37, 16.97], [-0.67, 11.54, 17.78], [-2.02, 7.15, 18.6], [-0.67, 9.35, 19.29], [-2.02, 11.54, 20.1], [-0.67, 7.14, 20.92], [-2.01, 9.32, 21.6], [-0.67, 11.53, 22.43], [2.02, 1.64, 2.81], [0.67, 6.01, 3.63], [2.02, 3.82, 4.33], [0.67, 1.63, 5.14], [2.02, 6.02, 5.93], [0.67, 3.82, 6.66], [2.02, 1.62, 7.45], [0.68, 6.01, 8.25], [2.03, 3.81, 8.95], [0.67, 1.6, 9.77], [2.02, 6.02, 10.62], [0.68, 3.83, 11.26], [2.02, 1.66, 12.08], [2.02, 5.06, 13.15], [0.69, 0.57, 14.01], [2.0, 2.83, 14.59], [0.67, 5.0, 15.44], [2.01, 0.6, 16.31], [0.68, 2.79, 17.0], [2.02, 4.96, 17.78], [0.67, 0.57, 18.6], [2.02, 2.77, 19.31], [0.67, 4.95, 20.1], [2.02, 0.56, 20.92], [0.67, 2.74, 21.6], [2.02, 4.94, 22.43], [2.02, 8.22, 2.81], [0.67, 12.6, 3.63], [2.02, 10.4, 4.33], [0.67, 8.21, 5.14], [2.01, 12.6, 5.93], [0.67, 10.4, 6.65], [2.02, 8.2, 7.45], [0.67, 12.59, 8.25], [2.0, 10.4, 8.95], [0.68, 8.2, 9.79], [2.01, 12.6, 10.62], [0.68, 10.39, 11.29], [2.01, 8.25, 12.08], [2.01, 11.64, 13.15], [0.7, 7.22, 14.05], [2.03, 9.42, 14.59], [0.67, 11.55, 15.44], [2.02, 7.18, 16.31], [0.67, 9.37, 16.97], [2.01, 11.55, 17.78], [0.67, 7.15, 18.6], [2.01, 9.35, 19.31], [0.67, 11.54, 20.1], [2.02, 7.14, 20.92], [0.67, 9.32, 21.6], [2.02, 11.52, 22.43], [4.7, 8.22, 2.81], [3.36, 12.59, 3.63], [4.7, 10.4, 4.33], [3.36, 8.21, 5.14], [4.7, 12.6, 5.93], [3.36, 10.4, 6.66], [4.7, 8.2, 7.46], [3.35, 12.6, 8.25], [4.7, 10.41, 8.96], [3.35, 8.18, 9.77], [4.7, 12.64, 10.53], [3.35, 10.41, 11.26], [4.7, 8.12, 12.06], [4.7, 11.94, 13.01], [3.34, 7.15, 14.01], [4.7, 9.32, 14.73], [3.36, 11.58, 15.44], [4.7, 7.16, 16.31], [3.35, 9.38, 17.0], [4.7, 11.55, 17.78], [3.36, 7.15, 18.6], [4.7, 9.36, 19.3], [3.36, 11.54, 20.1], [4.7, 7.14, 20.92], [3.36, 9.32, 21.6], [4.7, 11.52, 22.43], [4.71, 9.98, 12.86]]}, "run_times": ["search for forms and paths on the learned potential PET-MAD, 12 runs (108 to 129 atoms): 2 to 482 s each on 8 vCPUs (AMD EPYC, Intel Xeon).", "search for forms and paths on the learned potential PET-MAD (129 atoms): 1,548 s on 16 vCPUs (Intel Xeon).", "r²SCAN relaxations of forms, paths and saddles in the DFT code, 16 runs (108 to 129 atoms): 189 to 2,233 s each on 8 vCPUs (AMD EPYC, AMD EPYC 9755, Intel Xeon).", "r²SCAN single point, with a search for lower electronic states, in the DFT code (128 atoms): 1,307 s on 16 vCPUs (AMD EPYC 9755).", "PBEsol stresses of the perfect crystal, for its lattice, in the DFT code (1 atoms): 6 s on 16 vCPUs (AMD EPYC).", "PBEsol single point, with a search for lower electronic states, in the DFT code, 4 runs (128 to 129 atoms): 21 to 22 s each on one H100.", "RPBE stresses of the perfect crystal, for its lattice, in the DFT code (1 atoms): 5 s on 16 vCPUs (AMD EPYC).", "RPBE single point, with a search for lower electronic states, in the DFT code, 4 runs (128 to 129 atoms): 22 to 23 s each on one H100.", "r²SCAN single point, with a search for lower electronic states, in the DFT code, 10 runs (108 to 129 atoms): 33 to 58 s each on one H100.", "r²SCAN single point, with a search for lower electronic states, in the DFT code, 2 runs (108 to 128 atoms): 39 to 41 s each on one H200.", "PBEsol single point, with a search for lower electronic states, in the DFT code (128 atoms): 24 s on one H200.", "RPBE single point, with a search for lower electronic states, in the DFT code (128 atoms): 21 s on one H200.", "PBEsol single point, with a search for lower electronic states, in the DFT code, 4 runs (108 to 109 atoms): 139 to 710 s each on 8 vCPUs (AMD EPYC, Intel Xeon).", "RPBE single point, with a search for lower electronic states, in the DFT code, 4 runs (108 to 109 atoms): 259 to 417 s each on 8 vCPUs (AMD EPYC, Intel Xeon)."]}